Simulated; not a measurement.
{"material": "R-3m Bi₂GeTe₄(0001) on Fm-3m BaS(100)", "family": "junctions of semiconductors and insulators", "design": {"substrate": "BaS", "film": "Bi2GeTe4", "fit": 1}, "method": "One abrupt interface between two stoichiometric slabs in vacuum, at 0 K, with the film strained to the substrate. Indices are on the axes of each space group's standard setting. Each crystal was relaxed beforehand in r²SCAN+rVV10 in VASP. The learned potential PET-MAD ranked its faces and endings, and with D3 chose the arrangement, and but for magnetic metals and some other magnets set the film's thinning and inner displacements and each slab's far face, which DFT holds as they are. r²SCAN+rVV10 in our DFT code (PAW, 480 eV, dipole correction) relaxed up to 6 Å on each side of the interface, and the same atoms of each slab alone, for up to three pairs of endings. The values are those of the pair with the highest work of separation less the cost of its two cuts, which is the potential's less what the bare slabs gain in DFT. Band edges are those of the unstrained bulk crystals in HSE06, plus any spin–orbit shift, lined up by the atoms' potentials in each slab's middle, and followed to the interface along any field there. The spin–orbit shifts of Bi₂GeTe₄ are HSE06's own, on that build. They're how far the whole zone's edges move, against the mean potential, when the coupling is turned on. The spin–orbit shifts of BaS are from r²SCAN in VASP.", "check_against_measurements": {"summary": "The valence offsets were compared with published measurements on 103 pairs, whatever face was measured, and the conduction offsets on 40, many of them derived from measured gaps. They were 0.91 and 0.93 eV off (root mean square). Half of the valence offsets were within 0.38 eV, but 19 missed by over 1 eV, and the worst by 3.9 eV. Sorted afterwards, those with a face that is said to be made neutral by a partly filled plane, or with a warning of a field, did no better than predicting no change, and those with a gap of over 6 eV were about 1.2 eV off. The work and the dipole are unchecked. About a fifth of the library was added after this comparison: most of its magnets, ordered alloys and semimetals, every crystal of over 24 atoms, and those with Pr, Nd or a noble gas.", "properties": {"valence offset": {"bar": "missed, with a mean error in a change of 0.92 eV, against a bar of 0.35 and 1.76 for predicting no change", "least_change_taken_as_resolved": "0.95 eV"}, "conduction offset": {"bar": "missed, with a mean error in a change of 0.70 eV, against a bar of 0.35 and 1.42 for predicting no change", "least_change_taken_as_resolved": "0.95 eV"}}}, "known_limit": "Our DFT code often warns that a k-mesh, which is shifted off Γ, lacks the crystal's symmetry. For 107 bulk crystals with that warning, the HSE06 gaps were within 0.1 eV of VASP's. Its effect on the slabs is untested.", "warnings": ["Nothing tests how far the two crystals would react in time, or whether this interface could be grown. Other faces, endings or oxygen contents can give very different values."], "caution": "Some of these results are doubtful; see the notes after them.", "substrate": {"formula": "BaS", "space_group": "Fm-3m", "lattice_lengths_A": [6.388, 6.388, 6.388], "face": "(100)", "cells_in_the_ending": 1, "outer_planes_before_relaxing": "BaS, BaS at 3.2 Å", "on_the_relaxed_bare_face": "each element's outermost atom lies at a depth of 0.0 Å for Ba and 0.0 Å for S", "hse06_gap_eV": 3.07, "r2scan_rvv10_gap_without_spin_orbit_coupling_eV": 2.5, "spin_orbit_coupling_included": true, "bare_ionisation_energy_eV": 4.93, "bare_electron_affinity_eV": 1.86}, "film": {"formula": "Bi2GeTe4", "space_group": "R-3m", "lattice_lengths_A": [4.333, 4.333, 42.277], "face": "(0001)", "cells_in_the_ending": 1, "outer_planes_before_relaxing": "Te, Bi at 1.7 Å", "on_the_relaxed_bare_face": "each element's outermost atom lies at a depth of 0.0 Å for Te, 1.7 Å for Bi and 5.4 Å for Ge", "note": "The lattice lengths are the unstrained crystal's, and the bare levels the strained film's.", "hse06_gap_eV": 0.11, "r2scan_rvv10_gap_without_spin_orbit_coupling_eV": 0.88, "spin_orbit_coupling_included": true, "bare_ionisation_energy_eV": 5.2, "bare_electron_affinity_eV": 5.09}, "fit": "6 cells of Bi₂GeTe₄(0001) on 5 of BaS(100), with [1-210] along [011], in 102.0 Å² and 144 atoms; the film is strained by +4.3% and +0.3% in the plane and −2.1% along its normal", "values": {"valence_offset_eV": 0.27, "conduction_offset_eV": -2.68, "work_of_separation_J_per_m2": 0.31, "shortest_distance_across_A": 3.57, "interface_dipole_eV": 0.55, "alignment": "straddling (type I), with the lower conduction edge in Bi₂GeTe₄ and the higher valence edge in Bi₂GeTe₄"}, "standard_errors": {}, "definitions": {"valence_offset_eV": "The film's valence edge less the substrate's.", "conduction_offset_eV": "The film's conduction edge less the substrate's.", "work_of_separation_J_per_m2": "The energy to part the interface into two relaxed slabs, with the film still strained.", "shortest_distance_across_A": "The shortest distance between an atom of the substrate and one of the film.", "interface_dipole_eV": "How far joining raises the film's levels against the substrate's, from where a common vacuum level puts them."}, "search": ["the learned potential PET-MAD, with D3's dispersion, relaxed 32 placings, and has a work of separation of 0.42 J/m² for this one", "BaS ends, before relaxing and in one cell of its face, in BaS, BaS at 3.2 Å", "Bi₂GeTe₄ ends, before relaxing and in one cell of its face, in Te, Bi at 1.7 Å"], "other_endings": [], "bonding": "shortest distance across 3.57 Å (Te–S, the film's atom first); contacts within 1.17 times their covalent radii and 0.7 Å of both atoms' shortest: Te–Ba 5.9 per nm² at 3.65–4.13 Å", "structure": {"cell_A": [[4.517, 0.0, 0.0], [0.0, 22.585, 0.0], [0.0, 0.0, 57.6]], "symbols": "Ba S Ba S Ba S Ba S Ba S Ba S Ba S Ba S Ba S Ba S Ba S Ba S Ba S Ba S Ba S Ba S Ba S Ba S Ba S Ba S Ba S Ba S Ba S Ba S Ba S Ba S Ba S Ba S Ba S Ba S Te Bi Te Ge Te Bi Te Te Bi Te Ge Te Bi Te Te Bi Te Ge Te Bi Te Te Bi Te Ge Te Bi Te Te Bi Te Ge Te Bi Te Te Bi Te Ge Te Bi Te Te Bi Te Ge Te Bi Te Te Bi Te Ge Te Bi Te Te Bi Te Ge Te Bi Te Te Bi Te Ge Te Bi Te Te Bi Te Ge Te Bi Te Te Bi Te Ge Te Bi Te", "substrate_atoms": 60, "positions_from_the_learned_potential_A": [[2.26, 2.26, 6.82], [0.0, 0.0, 6.83], [0.0, 0.0, 9.96], [2.26, 2.26, 9.96], [2.26, 2.26, 13.17], [0.0, 0.0, 13.17], [0.0, 0.0, 16.37], [2.26, 2.26, 16.37], [2.26, 2.26, 19.59], [4.52, 0.0, 19.54], [4.49, 0.0, 22.75], [2.26, 2.26, 22.65], [2.26, 6.78, 6.82], [0.0, 4.52, 6.83], [0.0, 4.52, 9.96], [2.26, 6.78, 9.96], [2.26, 6.78, 13.17], [-0.0, 4.52, 13.17], [-0.0, 4.52, 16.37], [2.26, 6.78, 16.37], [2.26, 6.78, 19.59], [0.0, 4.52, 19.56], [0.03, 4.52, 22.79], [2.29, 6.78, 22.66], [2.26, 11.29, 6.82], [0.0, 9.04, 6.83], [0.0, 9.04, 9.96], [2.26, 11.3, 9.96], [2.26, 11.29, 13.17], [-0.0, 9.03, 13.17], [-0.0, 9.03, 16.37], [2.26, 11.29, 16.37], [2.25, 11.29, 19.6], [4.51, 9.04, 19.57], [4.5, 9.04, 22.83], [2.21, 11.3, 22.66], [2.26, 15.81, 6.82], [0.0, 13.55, 6.83], [0.0, 13.56, 9.96], [2.26, 15.82, 9.96], [2.26, 15.81, 13.17], [4.52, 13.55, 13.17], [4.52, 13.55, 16.37], [2.26, 15.81, 16.37], [2.26, 15.8, 19.6], [4.52, 13.55, 19.58], [4.51, 13.55, 22.85], [2.3, 15.82, 22.66], [2.26, 20.33, 6.82], [0.0, 18.07, 6.83], [0.0, 18.07, 9.96], [2.26, 20.33, 9.96], [2.26, 20.33, 13.17], [4.52, 18.07, 13.17], [4.52, 18.07, 16.37], [2.26, 20.33, 16.37], [2.26, 20.32, 19.59], [0.0, 18.07, 19.56], [0.03, 18.07, 22.79], [2.25, 20.33, 22.65], [3.34, 21.67, 50.78], [3.33, 19.12, 49.09], [1.08, 20.33, 47.03], [3.32, 21.55, 45.39], [3.34, 19.02, 43.75], [1.07, 20.27, 41.7], [3.33, 21.5, 40.01], [3.34, 19.08, 36.95], [1.06, 20.31, 35.26], [3.34, 21.55, 33.22], [1.06, 0.22, 31.59], [1.08, 20.22, 29.89], [3.38, 21.44, 27.89], [1.1, 0.1, 26.21], [1.08, 17.9, 50.78], [1.07, 15.36, 49.09], [3.34, 16.57, 47.03], [1.06, 17.78, 45.39], [1.08, 15.26, 43.75], [3.32, 16.51, 41.7], [1.08, 17.73, 40.01], [1.08, 15.32, 36.95], [3.32, 16.55, 35.26], [1.08, 17.79, 33.22], [3.32, 19.04, 31.59], [3.36, 16.46, 29.93], [1.02, 17.66, 27.9], [3.34, 18.88, 26.2], [3.34, 14.14, 50.78], [3.33, 11.59, 49.09], [1.08, 12.81, 47.03], [3.32, 14.02, 45.39], [3.34, 11.5, 43.75], [1.07, 12.74, 41.7], [3.33, 13.97, 40.01], [3.34, 11.55, 36.95], [1.06, 12.78, 35.26], [3.34, 14.02, 33.22], [1.06, 15.27, 31.59], [1.05, 12.72, 29.96], [3.37, 13.9, 27.9], [1.05, 15.11, 26.19], [1.08, 10.37, 50.78], [1.07, 7.83, 49.09], [3.34, 9.04, 47.03], [1.06, 10.25, 45.39], [1.08, 7.73, 43.75], [3.32, 8.98, 41.7], [1.08, 10.2, 40.01], [1.08, 7.79, 36.95], [3.32, 9.02, 35.26], [1.08, 10.26, 33.22], [3.32, 11.51, 31.59], [3.38, 8.96, 29.94], [1.05, 10.19, 27.9], [3.39, 11.38, 26.16], [3.34, 6.61, 50.78], [3.33, 4.06, 49.09], [1.08, 5.28, 47.03], [3.32, 6.49, 45.39], [3.34, 3.97, 43.75], [1.07, 5.22, 41.7], [3.33, 6.44, 40.01], [3.34, 4.02, 36.95], [1.06, 5.25, 35.26], [3.34, 6.5, 33.22], [1.06, 7.74, 31.59], [1.05, 5.19, 29.91], [3.36, 6.44, 27.89], [1.06, 7.65, 26.18], [1.08, 2.84, 50.78], [1.07, 0.3, 49.09], [3.34, 1.51, 47.03], [1.06, 2.73, 45.39], [1.08, 0.2, 43.75], [3.32, 1.45, 41.7], [1.08, 2.68, 40.01], [1.08, 0.26, 36.95], [3.32, 1.49, 35.26], [1.08, 2.73, 33.22], [3.32, 3.98, 31.59], [3.35, 1.41, 29.89], [1.03, 2.66, 27.89], [3.33, 3.9, 26.2]], "relaxed_positions_A": [[2.26, 2.26, 6.82], [0.0, 0.0, 6.83], [0.0, 0.0, 9.96], [2.26, 2.26, 9.96], [2.26, 2.26, 13.17], [0.0, 0.0, 13.17], [0.0, 0.0, 16.37], [2.26, 2.26, 16.37], [2.26, 2.26, 19.57], [4.52, -0.0, 19.57], [4.49, 0.0, 22.72], [2.25, 2.26, 22.7], [2.26, 6.78, 6.82], [0.0, 4.52, 6.83], [0.0, 4.52, 9.96], [2.26, 6.78, 9.96], [2.26, 6.78, 13.17], [0.0, 4.52, 13.17], [0.0, 4.52, 16.37], [2.26, 6.78, 16.37], [2.26, 6.78, 19.57], [0.0, 4.52, 19.58], [0.03, 4.52, 22.73], [2.28, 6.78, 22.71], [2.26, 11.29, 6.82], [0.0, 9.04, 6.83], [0.0, 9.04, 9.96], [2.26, 11.3, 9.96], [2.26, 11.29, 13.17], [0.0, 9.03, 13.17], [0.0, 9.03, 16.37], [2.26, 11.29, 16.37], [2.26, 11.3, 19.57], [4.52, 9.04, 19.59], [4.5, 9.03, 22.76], [2.22, 11.29, 22.71], [2.26, 15.81, 6.82], [0.0, 13.55, 6.83], [0.0, 13.56, 9.96], [2.26, 15.82, 9.96], [2.26, 15.81, 13.17], [4.52, 13.55, 13.17], [4.52, 13.55, 16.37], [2.26, 15.81, 16.37], [2.26, 15.81, 19.58], [4.52, 13.55, 19.6], [4.51, 13.55, 22.77], [2.29, 15.81, 22.71], [2.26, 20.33, 6.82], [0.0, 18.07, 6.83], [0.0, 18.07, 9.96], [2.26, 20.33, 9.96], [2.26, 20.33, 13.17], [4.52, 18.07, 13.17], [4.52, 18.07, 16.37], [2.26, 20.33, 16.37], [2.26, 20.32, 19.57], [0.0, 18.07, 19.58], [0.02, 18.07, 22.74], [2.25, 20.33, 22.71], [3.34, 21.65, 50.71], [3.33, 19.11, 49.03], [1.09, 20.32, 46.96], [3.32, 21.53, 45.32], [3.34, 19.01, 43.68], [1.07, 20.26, 41.64], [3.34, 21.48, 39.95], [3.34, 19.07, 36.89], [1.07, 20.3, 35.2], [3.34, 21.54, 33.16], [1.06, 0.2, 31.52], [1.09, 20.23, 29.87], [3.4, 21.44, 27.86], [1.12, 0.11, 26.18], [1.09, 17.89, 50.71], [1.07, 15.34, 49.03], [3.35, 16.55, 46.96], [1.06, 17.77, 45.32], [1.08, 15.25, 43.68], [3.33, 16.49, 41.64], [1.08, 17.72, 39.95], [1.08, 15.3, 36.89], [3.33, 16.53, 35.2], [1.08, 17.77, 33.16], [3.32, 19.02, 31.52], [3.36, 16.47, 29.9], [1.0, 17.66, 27.85], [3.32, 18.91, 26.15], [3.34, 14.12, 50.71], [3.33, 11.58, 49.03], [1.09, 12.79, 46.96], [3.32, 14.0, 45.32], [3.34, 11.48, 43.68], [1.07, 12.73, 41.64], [3.34, 13.95, 39.95], [3.34, 11.54, 36.89], [1.07, 12.77, 35.2], [3.34, 14.01, 33.16], [1.06, 15.26, 31.52], [1.06, 12.71, 29.92], [3.4, 13.9, 27.84], [1.08, 15.13, 26.12], [1.09, 10.36, 50.71], [1.07, 7.81, 49.03], [3.35, 9.03, 46.96], [1.06, 10.24, 45.32], [1.08, 7.72, 43.68], [3.33, 8.96, 41.64], [1.08, 10.19, 39.95], [1.08, 7.77, 36.89], [3.33, 9.0, 35.2], [1.08, 10.25, 33.16], [3.32, 11.49, 31.52], [3.39, 8.96, 29.91], [1.02, 10.18, 27.84], [3.37, 11.37, 26.09], [3.34, 6.59, 50.71], [3.33, 4.05, 49.03], [1.09, 5.26, 46.96], [3.32, 6.47, 45.32], [3.34, 3.95, 43.68], [1.07, 5.2, 41.64], [3.34, 6.43, 39.95], [3.34, 4.01, 36.89], [1.07, 5.24, 35.2], [3.34, 6.48, 33.16], [1.06, 7.73, 31.52], [1.06, 5.2, 29.88], [3.38, 6.43, 27.85], [1.08, 7.64, 26.13], [1.09, 2.83, 50.71], [1.07, 0.28, 49.03], [3.35, 1.5, 46.96], [1.06, 2.71, 45.32], [1.08, 0.19, 43.68], [3.33, 1.44, 41.64], [1.08, 2.66, 39.95], [1.08, 0.24, 36.89], [3.33, 1.48, 35.2], [1.08, 2.72, 33.16], [3.32, 3.96, 31.52], [3.35, 1.42, 29.87], [1.01, 2.65, 27.86], [3.31, 3.88, 26.16]], "largest_force_eV_per_A": 0.041}, "notes_on_the_results": {"warnings": ["Spin–orbit coupling may close or invert Bi₂GeTe₄'s gap, so its edges may be out by a few tenths of an eV.", "The comparison with measurements had no search of the whole zone, and took every spin–orbit shift from r²SCAN, so it doesn't test how the edges of Bi₂GeTe₄ are found here."]}, "run_times": ["structure search with the learned potential PET-MAD and D3 (144 atoms): 195 s on 16 vCPUs (AMD EPYC).", "r²SCAN+rVV10 potentials and edges of a bulk crystal in our DFT code, 2 runs (2 to 7 atoms): 5 to 7 s each on 16 vCPUs (AMD EPYC).", "HSE06 band edges of a bulk crystal in our DFT code, 2 runs (2 to 7 atoms): 8 to 14 s each on 16 vCPUs (AMD EPYC).", "r²SCAN+rVV10 relaxation of a slab in our DFT code, 3 runs (60 to 144 atoms): 49 to 1,273 s each on 16 vCPUs (Intel Xeon).", "r²SCAN+rVV10 single point of a slab in our DFT code (144 atoms): 271 s on 60 vCPUs (Intel Xeon).", "r²SCAN+rVV10 single point of a slab in our DFT code, 2 runs (60 to 84 atoms): 77 to 170 s each on 16 vCPUs (Intel Xeon).", "HSE06 band edges of BaS, at listed points and over the zone, in our DFT code (2 atoms): 6 s on 16 vCPUs (AMD EPYC).", "HSE06 band edges of Bi₂GeTe₄, at listed points and over the zone, in our DFT code (7 atoms): 21 s on 16 vCPUs (Intel Xeon).", "HSE06 band edges of Bi₂GeTe₄ over the zone, without and with spin–orbit coupling, each started from r²SCAN, in our DFT code (7 atoms): 93 s on 16 vCPUs (Intel Xeon)."]}